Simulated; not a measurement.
{"formula": "Nb5Se8", "space_group": "C2/m", "property": "plasma frequency and Fermi velocity", "method": {"name": "r²SCAN", "program": "The DFT code and BoltzTraP2 26.3.1", "known_error": "In our tests on 28 metals, its plasma frequencies missed the measured ones by 13% in the median and were mostly too high, most of all in the magnets Fe and FeSn, at 1.7 and 2.6 times the measured."}, "notes": ["BoltzTraP2 interpolated the bands from 205 irreducible k-points. The sums over the Fermi surface are at 300 K, without spin–orbit coupling. The plasma frequency is Drude's, unscreened. All electrons are taken to have one mean free path λ, which isn't calculated. Correlations that make electrons heavier are left out.", "These are the figures of the magnetic order that is given, and can change much with that order.", "The remaining notes are on the crystal's structure and ground state.", "r²SCAN can give a metal moments that are too large, or that the real one lacks, and can choose the wrong order."], "caution": "The crystal's structure or ground state is in some doubt; see the notes after the results.", "structure": {"cell": {"a": 12.61, "b": 7.256, "c": 8.661, "beta": 134.81}, "sites": [["Nb", "2a", 0, 0, 0], ["Nb", "4h", 0, 0.3024, 0.5], ["Nb", "4i", 0.282, 0, 0.056], ["Se", "4i", 0.0146, 0, 0.3204], ["Se", "4i", 0.4343, 0, 0.6668], ["Se", "8j", 0.208, 0.2549, 0.174]], "relaxed_in": "r²SCAN", "starting_structure": "a guess, made by putting other elements into another crystal's structure, and relaxing or resizing it with learned potentials"}, "values": {"plasma_frequency_eV": 1.63, "rms_fermi_velocity_1e5_m_per_s": 2.49, "resistivity_times_mean_free_path_1e-16_ohm_m2": 50.7, "lowest_plasma_frequency_eV": 1.17, "highest_plasma_frequency_eV": 2.27, "resistivity_times_mean_free_path_along_best_axis_1e-16_ohm_m2": 26.8, "resistivity_times_mean_free_path_along_worst_axis_1e-16_ohm_m2": 94.4, "spin_polarisation_of_current_percent": 16}, "ground_state": {"method": "r²SCAN", "program": "dft", "energy_above_hull_meV_per_atom": 65, "magnetic_order": "ferromagnetic"}, "notes_on_the_results": {"notes": ["The plasma frequency is 2.27 eV normal to the bc plane, 1.20 along b and 1.17 along c, with a root mean square of 1.63.", "The resistivity times λ is 26.8 × 10⁻¹⁶ Ω m² normal to the bc plane, 89.0 along b and 94.4 along c, with a harmonic mean of 50.7.", "The mean plasma frequency is 1.24 eV for the majority spin and 1.06 eV for the minority spin, which add in squares. In these sums the two spins have 0.25 and 0.10 states per eV and atom, with root-mean-square velocities of 2.25 and 3.00 × 10⁵ m/s. With one relaxation time, the current's spin polarisation is 16%, in favour of the majority spin.", "The remaining notes are on the crystal's structure and ground state.", "The crystal lies 65 meV per atom above another structure of this formula, one built by analogy with a form of Nb₄VSe₈, in space group P6_3/mmc."]}, "run_times": {"this_property": ["r²SCAN single point with band energies, 3 runs (13 atoms, 384 k-points, spin-polarised): from 36 s (bands at 78 k-points) to 2.2 min (bands at 205 k-points) on 16 vCPUs, summing to 4.9 min.", "BoltzTraP2, band interpolation and Boltzmann transport, 2 runs (13 atoms, 10 bands): 4 s (78 irreducible k-points) and 4 s (205 irreducible k-points) on 4 vCPUs (AMD EPYC).", "Together these used 79 vCPU-minutes."]}}